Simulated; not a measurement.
{"formula": "Fr2AgNbS4", "space_group": "Fddd", "property": "relaxed structure and formation energy", "method": {"name": "r²SCAN+rVV10", "program": "dft", "known_error": "On compounds with a large volume per atom in our tests, it missed measured formation enthalpies by 0.06 eV per atom and volumes by 1.7% on average."}, "notes": ["A learned potential took the relaxation's first steps, and DFT finished it. No distortion of lower symmetry was looked for, except any that an order of spins or orbitals brings, so the crystal may be unstable against one.", "The values with spin–orbit coupling rest on a further run, with no atom moved. All the others leave it out.", "The hull is built from a list of measured and predicted phases of these elements, in the same method. Most of those were relaxed by a learned potential and then loosely by DFT, which in a few left the potential's cell as it was.", "Our list of phases has no other structure of this formula, so none was compared.", "Nearly all the compounds of Fr from which the hull is built are copies of like elements' compounds, so a missing competing phase is likelier than usual.", "Francium has no stable isotope, so this crystal is radioactive.", "r²SCAN+rVV10 puts Cu's and Ag's filled d levels too high, so such a compound's gap is typically 0.6 to 1.1 eV too narrow, and can close."], "structure": {"origin_choice": 2, "cell": {"a": 5.948, "b": 14.276, "c": 24.888}, "sites": [["Fr", "16g", 0.125, 0.125, 0.4458], ["Ag", "8a", 0.125, 0.125, 0.125], ["Nb", "8b", 0.125, 0.125, 0.625], ["S", "32h", 0.0925, 0.2804, 0.9286]], "relaxed_in": "r²SCAN+rVV10", "before_relaxation": {"source": "a guess, made by putting other elements into another crystal's structure, with its cell estimated from like compounds, by learned potentials and a fit to DFT's volumes", "space_group": "Fddd", "origin_choice": 2, "cell": {"a": 5.996, "b": 14.485, "c": 25.182}, "sites": [["Fr", "16g", 0.125, 0.125, 0.4469], ["Ag", "8a", 0.125, 0.125, 0.125], ["Nb", "8b", 0.125, 0.125, 0.625], ["S", "32h", 0.0915, 0.2798, 0.9284]]}}, "values": {"formation_energy_eV_per_atom": -1.2, "energy_above_hull_meV_per_atom": 0, "band_gap_eV": 2.45, "gap_is_direct": false, "least_direct_gap_eV": 2.58, "density_g_per_cm3": 4.87, "volume_Å3_per_atom": 33.02, "magnetic_order": "none", "formation_energy_with_spin_orbit_eV_per_atom": -1.201, "band_gap_with_spin_orbit_eV": 2.44, "least_direct_gap_with_spin_orbit_eV": 2.57, "dimensions_of_bonding": 3, "is_polar": false, "nearest_neighbours_Å": {"Nb–S": 2.3, "Ag–S": 2.53, "Fr–S": 3.58}, "neighbours": {"Fr": "8 S at 3.58 to 3.89 Å", "Ag": "4 S at 2.53 Å and 2 Nb at 2.97 Å [AgS₄ tetrahedron, angles 97 to 116°]", "Nb": "4 S at 2.30 Å and 2 Ag at 2.97 Å [NbS₄ tetrahedron]", "S": "1 Nb at 2.30 Å, 1 Ag at 2.53 Å (Nb–S–Ag 76°) and 4 Fr at 3.58 to 3.89 Å"}, "lowest_mixture_of_other_formulas": [{"formula": "Fr3NbS4", "space_group": "Pnma", "share_of_atoms": 0.429, "formation_energy_eV_per_atom": -1.467, "structure_is_by_analogy": true}, {"formula": "FrNbS3", "space_group": "Pnma", "share_of_atoms": 0.357, "formation_energy_eV_per_atom": -1.308, "structure_is_by_analogy": true}, {"formula": "FrAg7S4", "space_group": "P4/n", "share_of_atoms": 0.214, "formation_energy_eV_per_atom": -0.306, "structure_is_by_analogy": true}], "energy_above_that_mixture_meV_per_atom": -39}, "notes_on_the_results": {"notes": ["Through its 4 S, Ag shares edges with 2 Nb. Through its 4 S, Nb shares edges with 2 Ag. That count leaves out Fr.", "The formation energy is relative to bcc Fr (a calculated form, as the solid has never been made), fcc Ag, bcc Nb and orthorhombic S₈.", "The relaxed crystal is itself among the listed phases, one built by analogy with a form of Cs₂AgNbS₄.", "No moments survive from a start with parallel spins.", "The band gap is indirect, from a point near k = (0.52, 0, 0.12) to Γ. The least direct gap lies at a point near k = (0.49, 0.09, 0.04). Here k is in the reciprocal axes of the conventional cell."]}, "run_times": {"relaxation_and_ground_state": ["The learned potential PET-MAD, first guess at the structure, which DFT may not use (16 atoms): 12 s on 4 vCPUs (AMD EPYC).", "r²SCAN+rVV10 single point, 2 runs (16 atoms): 68 s (15 k-points) and 2.9 min (20 k-points, spin-polarised) on 4 vCPUs (Intel Xeon).", "r²SCAN+rVV10 single point (16 atoms, 80 k-points): 19 s on 16 vCPUs (Intel Xeon).", "r²SCAN+rVV10 relaxation (16 atoms, 20 k-points, 7 steps): 2.5 min on 16 vCPUs (Intel Xeon).", "r²SCAN+rVV10 single point with band energies, 3 runs (16 atoms, 20 k-points): from 19 s (bands at 26 k-points) to 40 s (bands at 45 k-points) on 16 vCPUs (Intel Xeon), summing to 84 s.", "r²SCAN+rVV10+SOC single point with band energies (16 atoms, 15 k-points, bands at 12 k-points): 2.6 min on 16 vCPUs (Intel Xeon).", "Together these used 2.1 vCPU-hours."]}}